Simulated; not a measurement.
{"material": "Pnnm FeAs₂(101) on I4/mmm Rb₂HgO₂(001)", "family": "junctions of semiconductors and insulators", "design": {"substrate": "Rb2HgO2", "film": "FeAs2", "fit": 1}, "method": "One abrupt interface between two stoichiometric slabs in vacuum, at 0 K, with the film strained to the substrate. Indices are on the axes of each space group's standard setting. Each crystal was relaxed beforehand in r²SCAN+rVV10 in VASP. The learned potential PET-MAD ranked its faces and endings, and with D3 chose the arrangement, and but for magnetic metals and some other magnets set the film's thinning and inner displacements and each slab's far face, which DFT holds as they are. r²SCAN+rVV10 in our DFT code (PAW, 480 eV, dipole correction) relaxed up to 6 Å on each side of the interface, and the same atoms of each slab alone, for up to three pairs of endings. The values are those of the pair with the highest work of separation less the cost of its two cuts, which is the potential's less what the bare slabs gain in DFT. Band edges are those of the unstrained bulk crystals in HSE06, plus any spin–orbit shift from r²SCAN in VASP, lined up by the atoms' potentials in each slab's middle, and followed to the interface along any field there.", "check_against_measurements": {"summary": "The valence offsets were compared with published measurements on 103 pairs, whatever face was measured, and the conduction offsets on 40, many of them derived from measured gaps. They were 0.91 and 0.93 eV off (root mean square). Half of the valence offsets were within 0.38 eV, but 19 missed by over 1 eV, and the worst by 3.9 eV. Sorted afterwards, those with a face that is said to be made neutral by a partly filled plane, or with a warning of a field, did no better than predicting no change, and those with a gap of over 6 eV were about 1.2 eV off. The work and the dipole are unchecked. About a fifth of the library was added after this comparison: most of its magnets, ordered alloys and semimetals, every crystal of over 24 atoms, and those with Pr, Nd or a noble gas.", "properties": {"valence offset": {"bar": "missed, with a mean error in a change of 0.92 eV, against a bar of 0.35 and 1.76 for predicting no change", "least_change_taken_as_resolved": "0.95 eV"}, "conduction offset": {"bar": "missed, with a mean error in a change of 0.70 eV, against a bar of 0.35 and 1.42 for predicting no change", "least_change_taken_as_resolved": "0.95 eV"}}}, "known_limit": "Our DFT code often warns that a k-mesh, which is shifted off Γ, lacks the crystal's symmetry. For 107 bulk crystals with that warning, the HSE06 gaps were within 0.1 eV of VASP's. Its effect on the slabs is untested.", "warnings": ["FeAs₂ is taken to have no magnetic order, and so has no spin here, whether or not r²SCAN would give it a moment.", "Nothing tests how far the two crystals would react in time, or whether this interface could be grown. Other faces, endings or oxygen contents can give very different values."], "caution": "Some of these results are doubtful; see the notes after them.", "substrate": {"formula": "Rb2HgO2", "space_group": "I4/mmm", "lattice_lengths_A": [4.087, 4.087, 14.263], "face": "(001)", "cells_in_the_ending": 1, "outer_planes_before_relaxing": "Rb, O at 0.4 Å, Hg at 2.4 Å", "on_the_relaxed_bare_face": "each element's outermost atom lies at a depth of 0.0 Å for Rb, 0.4 Å for O and 2.4 Å for Hg", "hse06_gap_eV": 3.39, "r2scan_rvv10_gap_without_spin_orbit_coupling_eV": 2.46, "spin_orbit_coupling_included": true, "bare_ionisation_energy_eV": 3.67, "bare_electron_affinity_eV": 0.28}, "film": {"formula": "FeAs2", "space_group": "Pnnm", "lattice_lengths_A": [5.241, 5.952, 2.864], "face": "(101)", "cells_in_the_ending": 1, "outer_planes_before_relaxing": "As₂, Fe₂ at 0.4 Å, As₂ at 0.9 Å, As₂ at 2.5 Å", "on_the_relaxed_bare_face": "each element's outermost atom lies at a depth of 0.0 Å for As and 0.5 Å for Fe", "note": "The lattice lengths are the unstrained crystal's, and the bare levels the strained film's.", "hse06_gap_eV": 1.32, "r2scan_rvv10_gap_without_spin_orbit_coupling_eV": 0.52, "spin_orbit_coupling_included": true, "bare_ionisation_energy_eV": 5.36, "bare_electron_affinity_eV": 4.04}, "fit": "1 cell of FeAs₂(101) on 2 of Rb₂HgO₂(001), with [10-1] along [1-10], in 33.4 Å² and 84 atoms; the film is strained by −2.9% and −3.2% in the plane and +0.9% along its normal", "values": {"valence_offset_eV": 0.33, "conduction_offset_eV": -1.74, "work_of_separation_J_per_m2": 0.37, "shortest_distance_across_A": 3.49, "interface_dipole_eV": 2.03, "alignment": "straddling (type I), with the lower conduction edge in FeAs₂ and the higher valence edge in FeAs₂"}, "standard_errors": {}, "definitions": {"valence_offset_eV": "The film's valence edge less the substrate's.", "conduction_offset_eV": "The film's conduction edge less the substrate's.", "work_of_separation_J_per_m2": "The energy to part the interface into two relaxed slabs, with the film still strained.", "shortest_distance_across_A": "The shortest distance between an atom of the substrate and one of the film.", "interface_dipole_eV": "How far joining raises the film's levels against the substrate's, from where a common vacuum level puts them."}, "search": ["the learned potential PET-MAD, with D3's dispersion, relaxed 32 placings, and has a work of separation of 0.42 J/m² for this one", "Rb₂HgO₂ ends, before relaxing and in one cell of its face, in Rb, O at 0.4 Å, Hg at 2.4 Å", "FeAs₂ ends, before relaxing and in one cell of its face, in As₂, Fe₂ at 0.4 Å, As₂ at 0.9 Å, As₂ at 2.5 Å"], "other_endings": [], "bonding": "shortest distance across 3.49 Å (As–O, the film's atom first); contacts within 1.17 times their covalent radii and 0.7 Å of both atoms' shortest: Fe–Rb 6.0 per nm² at 3.53 Å, As–Rb 6.0 per nm² at 3.62 Å", "structure": {"cell_A": [[4.087, 4.087, 0.0], [-4.087, 4.087, 0.0], [0.0, 0.0, 57.6]], "symbols": "Rb O Hg O Rb Rb O Hg O Rb Rb O Hg O Rb Rb O Hg O Rb Rb O Hg O Rb Rb O Hg O Rb As As Fe Fe As As As As Fe Fe As As As As Fe Fe As As As As Fe Fe As As As As Fe Fe As As As As Fe Fe As As As As Fe Fe As As As As Fe Fe As As As As Fe Fe As As", "substrate_atoms": 30, "positions_from_the_learned_potential_A": [[2.05, 2.05, 7.22], [0.01, 0.01, 7.72], [0.0, 0.01, 9.69], [4.09, 4.09, 11.66], [2.04, 2.04, 12.06], [0.0, 0.0, 14.42], [-2.04, 6.13, 14.82], [2.04, 2.04, 16.81], [2.04, 2.04, 18.79], [0.0, 0.0, 19.19], [2.04, 2.04, 21.55], [0.0, 0.01, 21.94], [-0.02, 0.02, 23.91], [4.06, 4.1, 25.86], [-1.99, 6.09, 26.36], [-2.04, 2.05, 7.22], [0.01, 4.1, 7.72], [0.0, 4.09, 9.69], [-0.0, 4.09, 11.66], [2.04, 6.13, 12.06], [0.0, 4.09, 14.42], [-2.04, 2.04, 14.82], [2.04, 6.13, 16.81], [2.04, 6.13, 18.79], [0.0, 4.09, 19.19], [2.04, 6.13, 21.55], [0.01, 4.09, 21.94], [0.03, 4.07, 23.91], [0.03, 4.07, 25.86], [-2.08, 2.09, 26.38], [-2.14, 3.12, 50.37], [-0.96, 6.03, 50.38], [-2.96, 5.14, 49.89], [1.06, 5.21, 49.89], [0.21, 3.13, 49.73], [3.14, 4.29, 49.73], [1.01, 6.23, 47.88], [-1.94, 5.09, 47.88], [0.08, 0.09, 47.41], [0.09, 4.16, 47.41], [-0.81, 2.13, 47.0], [2.14, 3.27, 47.0], [0.06, 5.27, 45.37], [-2.89, 4.15, 45.37], [-0.86, 7.31, 44.91], [-0.86, 3.22, 44.91], [2.31, 5.26, 44.45], [1.18, 2.3, 44.44], [-0.88, 4.33, 42.84], [0.25, 7.3, 42.84], [-1.8, 6.37, 42.37], [-1.8, 2.28, 42.37], [1.37, 4.32, 41.91], [0.24, 1.36, 41.91], [-1.82, 3.39, 40.3], [-0.69, 6.36, 40.3], [-2.74, 5.43, 39.84], [1.35, 5.43, 39.84], [0.43, 3.38, 39.37], [3.38, 4.51, 39.37], [1.33, 6.54, 37.77], [-1.62, 5.42, 37.77], [-3.68, 4.49, 37.3], [0.41, 4.49, 37.3], [-0.51, 2.44, 36.84], [2.44, 3.57, 36.84], [0.39, 5.6, 35.23], [-2.56, 4.48, 35.23], [-0.53, 7.64, 34.77], [-0.53, 3.55, 34.77], [-1.45, 1.5, 34.3], [1.5, 2.63, 34.3], [-0.58, 4.64, 32.68], [0.56, 7.59, 32.68], [-1.47, 6.69, 32.26], [-1.48, 2.62, 32.26], [1.69, 4.64, 31.8], [0.55, 1.69, 31.79], [-1.62, 3.62, 29.94], [-0.46, 6.55, 29.94], [1.55, 1.62, 29.77], [1.63, 5.63, 29.78], [0.73, 3.65, 29.3], [-0.43, 0.73, 29.3]], "relaxed_positions_A": [[2.05, 2.05, 7.22], [0.01, 0.01, 7.72], [0.0, 0.01, 9.69], [4.09, 4.09, 11.66], [2.04, 2.04, 12.06], [0.0, 0.0, 14.42], [-2.04, 6.13, 14.82], [2.04, 2.04, 16.81], [2.04, 2.04, 18.79], [0.0, 0.0, 19.19], [2.04, 2.04, 21.55], [-0.01, 0.01, 21.94], [-0.01, 0.03, 23.91], [4.09, 4.12, 25.86], [-1.98, 6.12, 26.36], [-2.04, 2.05, 7.22], [0.01, 4.1, 7.72], [0.0, 4.09, 9.69], [0.0, 4.09, 11.66], [2.04, 6.13, 12.06], [0.0, 4.09, 14.42], [-2.04, 2.04, 14.82], [2.04, 6.13, 16.81], [2.04, 6.13, 18.79], [0.0, 4.09, 19.19], [2.04, 6.13, 21.55], [0.01, 4.08, 21.94], [0.03, 4.08, 23.91], [0.04, 4.09, 25.86], [-2.06, 2.11, 26.36], [-2.17, 3.09, 50.4], [-0.99, 6.0, 50.4], [-2.99, 5.11, 49.92], [1.03, 5.18, 49.92], [0.18, 3.1, 49.75], [3.11, 4.26, 49.76], [0.98, 6.2, 47.91], [-1.97, 5.06, 47.91], [0.05, 0.06, 47.44], [0.06, 4.13, 47.44], [-0.84, 2.1, 47.02], [2.11, 3.24, 47.03], [0.03, 5.24, 45.4], [-2.92, 4.12, 45.4], [-0.89, 7.28, 44.94], [-0.89, 3.19, 44.94], [2.28, 5.23, 44.47], [1.15, 2.27, 44.47], [-0.91, 4.3, 42.86], [0.23, 7.27, 42.87], [-1.83, 6.34, 42.4], [-1.83, 2.25, 42.4], [1.34, 4.29, 41.94], [0.21, 1.33, 41.93], [-1.85, 3.36, 40.33], [-0.71, 6.33, 40.33], [-2.77, 5.4, 39.86], [1.32, 5.4, 39.86], [0.4, 3.35, 39.4], [3.35, 4.48, 39.4], [1.3, 6.51, 37.79], [-1.65, 5.39, 37.79], [-3.71, 4.46, 37.33], [0.38, 4.46, 37.33], [-0.54, 2.41, 36.87], [2.42, 3.54, 36.86], [0.36, 5.57, 35.26], [-2.59, 4.45, 35.26], [-0.56, 7.61, 34.79], [-0.56, 3.52, 34.79], [-1.48, 1.47, 34.33], [1.48, 2.6, 34.33], [-0.59, 4.62, 32.71], [0.54, 7.58, 32.71], [-1.48, 6.66, 32.26], [-1.51, 2.6, 32.26], [1.67, 4.6, 31.81], [0.52, 1.66, 31.81], [-1.62, 3.63, 30.03], [-0.45, 6.55, 30.03], [1.54, 1.64, 29.82], [1.65, 5.62, 29.82], [0.72, 3.66, 29.27], [-0.42, 0.71, 29.27]], "largest_force_eV_per_A": 0.029}, "notes_on_the_results": {"warnings": ["Alone, the slab of FeAs₂ has states deep in its gap, as a face that isn't fully reconstructed does. Its bare levels, the dipole and the work may therefore be far from a real surface's, and so may the line-up where the crystals hardly bond.", "The joined cell has next to no gap in r²SCAN, so the offsets depend on how the states there are filled."]}, "run_times": ["structure search with the learned potential PET-MAD and D3 (84 atoms): 131 s on 16 vCPUs (Intel Xeon).", "r²SCAN+rVV10 potentials and edges of a bulk crystal in our DFT code, 2 runs (5 to 6 atoms): 5 to 11 s each on 16 vCPUs (AMD EPYC).", "HSE06 band edges of a bulk crystal in our DFT code, 2 runs (5 to 6 atoms): 8 s each on 16 vCPUs (AMD EPYC).", "r²SCAN+rVV10 relaxation of a slab in our DFT code, 3 runs (30 to 84 atoms): 122 to 499 s each on 16 vCPUs (AMD EPYC, Intel Xeon).", "r²SCAN+rVV10 single point of a slab in our DFT code, 3 runs (30 to 84 atoms): 34 to 120 s each on 16 vCPUs (AMD EPYC)."]}